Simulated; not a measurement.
{"series": "Reactions of Ir(MeCp) in the gas: oxidative addition", "what_changes": "the other molecule", "about": "These values are gathered from the members' own records, and the series may have further members that aren't given here. A pair of members is compared in the methods that have both. The methods disagree on it if two put it in opposite orders, each by more than any stated margin, and it's otherwise too close to tell if one is within that margin. Signs are counted likewise. A percentage is null where the mean size is within the margin. Agreement between methods doesn't show that they're right.", "quantities": [{"quantity": "the reaction's enthalpy at 298 K, in kJ/mol", "methods_and_checks": ["Single points in def2-TZVPD in PySCF, on ωB97X-D3(BJ) structures (or in a few cases ωB97X-V's) that the learned potential OrbMol-v2 proposed, with harmonic thermal terms. Each is one reaction of free molecules in the gas, which was listed by rule, and the pair may react faster in another way. Against measurements on small molecules, ωB97M-V missed three of our five marks. Its reaction enthalpies are off by 7 kJ/mol on average (8%) in 27 cases with no transition metal, which passed, and by 20 (24%) in 14 with one, which missed. Its 16 rates of abstraction are off threefold on average, which passed. Its 12 other rates are off twentyfold, and their changes between like cases by 106%, which missed. The worst are its only two of transition metals: Ti(NMe2)4 with NH3 is ten million times too slow, for no known reason, and Fe(CO)4 with H2, which changes spin, 20,000 times too fast. Its 20 activation energies are off by 7 kJ/mol (42%), which missed. In that order CCSD(T), which lacks that Ti case, is off by 6%, 16%, elevenfold, eightfold and 21%. Four more cases have no calculated rate. Nearly all the rates are of silanes and germanes, and none is of Mo, W, Ru, Rh or Ir, nor of an exchange between centres, a silylation, an addition to an oxo or a transfer of O."], "members": [{"member": "Ir(MeCp) + CH3CH2I → Ir(C2H5)(MeCp)I (MeCp is methylcyclopentadienyl, C6H7) (Ir(MeCp) as a triplet)", "note": "Its own record has doubts.", "ωB97M-V": -387.5, "PW6B95-D3(BJ)": -387.5, "PBE0-D3(BJ)": -391.2, "r²SCAN-D4": -385.0}, {"member": "Ir(MeCp) + CH3OH → IrH(CH3O)(MeCp) (MeCp is methylcyclopentadienyl, C6H7) (Ir(MeCp) as a triplet)", "note": "Its own record has doubts.", "ωB97M-V": -268.4, "PW6B95-D3(BJ)": -270.2, "PBE0-D3(BJ)": -270.6, "r²SCAN-D4": -287.6}, {"member": "Ir(MeCp) + CH4 → IrH(MeCp)(CH3) (MeCp is methylcyclopentadienyl, C6H7) (Ir(MeCp) as a triplet)", "note": "Its own record has doubts.", "ωB97M-V": -212.7, "PW6B95-D3(BJ)": -209.0, "PBE0-D3(BJ)": -216.0, "r²SCAN-D4": -218.4}, {"member": "Ir(MeCp) + Cl2 → Ir(MeCp)Cl2 (MeCp is methylcyclopentadienyl, C6H7) (Ir(MeCp) as a triplet)", "note": "Its own record has doubts.", "ωB97M-V": -582.1, "PW6B95-D3(BJ)": -588.2, "PBE0-D3(BJ)": -591.3, "r²SCAN-D4": -603.0}, {"member": "Ir(MeCp) + GeH4 → IrH(GeH3)(MeCp) (MeCp is methylcyclopentadienyl, C6H7) (Ir(MeCp) as a triplet)", "note": "Its own record has doubts.", "ωB97M-V": -304.0, "PW6B95-D3(BJ)": -303.1, "PBE0-D3(BJ)": -309.2, "r²SCAN-D4": -307.9}, {"member": "Ir(MeCp) + H2 → IrH2(MeCp) (MeCp is methylcyclopentadienyl, C6H7) (Ir(MeCp) as a triplet)", "note": "Its own record has doubts.", "ωB97M-V": -263.6, "PW6B95-D3(BJ)": -257.8, "PBE0-D3(BJ)": -264.2, "r²SCAN-D4": -262.5}, {"member": "Ir(MeCp) + H2O → IrH(MeCp)(OH) (MeCp is methylcyclopentadienyl, C6H7) (Ir(MeCp) as a triplet)", "note": "Its own record has doubts.", "ωB97M-V": -269.2, "PW6B95-D3(BJ)": -270.6, "PBE0-D3(BJ)": -270.7, "r²SCAN-D4": -285.2}, {"member": "Ir(MeCp) + H2S → IrH(MeCp)(SH) (MeCp is methylcyclopentadienyl, C6H7) (Ir(MeCp) as a triplet)", "note": "Its own record has doubts.", "ωB97M-V": -357.8, "PW6B95-D3(BJ)": -364.3, "PBE0-D3(BJ)": -370.3, "r²SCAN-D4": -376.7}, {"member": "Ir(MeCp) + HBr → IrH(MeCp)Br (MeCp is methylcyclopentadienyl, C6H7) (Ir(MeCp) as a triplet)", "note": "Its own record has doubts.", "ωB97M-V": -362.3, "PW6B95-D3(BJ)": -366.8, "PBE0-D3(BJ)": -369.3, "r²SCAN-D4": -373.0}, {"member": "Ir(MeCp) + HCl → IrH(MeCp)Cl (MeCp is methylcyclopentadienyl, C6H7) (Ir(MeCp) as a triplet)", "note": "Its own record has doubts.", "ωB97M-V": -342.8, "PW6B95-D3(BJ)": -346.7, "PBE0-D3(BJ)": -348.5, "r²SCAN-D4": -355.0}, {"member": "Ir(MeCp) + HI → IrH(MeCp)I (MeCp is methylcyclopentadienyl, C6H7) (Ir(MeCp) as a triplet)", "note": "Its own record has doubts.", "ωB97M-V": -376.0, "PW6B95-D3(BJ)": -382.5, "PBE0-D3(BJ)": -386.1, "r²SCAN-D4": -387.5}, {"member": "Ir(MeCp) + N2H4 → Ir(MeCp)(NH2)2 (MeCp is methylcyclopentadienyl, C6H7) (Ir(MeCp) as a triplet)", "note": "Its own record has doubts.", "ωB97M-V": -422.2, "PW6B95-D3(BJ)": -429.1, "PBE0-D3(BJ)": -430.1, "r²SCAN-D4": -450.9}, {"member": "Ir(MeCp) + NH3 → IrH(MeCp)(NH2) (MeCp is methylcyclopentadienyl, C6H7) (Ir(MeCp) as a triplet)", "note": "Its own record has doubts.", "ωB97M-V": -292.4, "PW6B95-D3(BJ)": -293.2, "PBE0-D3(BJ)": -297.1, "r²SCAN-D4": -305.1}, {"member": "Ir(MeCp) + Si2H6 → Ir(MeCp)(SiH3)2 (MeCp is methylcyclopentadienyl, C6H7) (Ir(MeCp) as a triplet)", "note": "Its own record has doubts.", "ωB97M-V": -355.7, "PW6B95-D3(BJ)": -352.1, "PBE0-D3(BJ)": -355.1, "r²SCAN-D4": -355.3}, {"member": "Ir(MeCp) + SiH2Cl2 → Ir(SiH2Cl)(MeCp)Cl (MeCp is methylcyclopentadienyl, C6H7) (Ir(MeCp) as a triplet)", "note": "Its own record has doubts.", "ωB97M-V": -314.3, "PW6B95-D3(BJ)": -322.1, "PBE0-D3(BJ)": -326.9, "r²SCAN-D4": -326.7}, {"member": "Ir(MeCp) + SiH2Cl2 → IrH(SiHCl2)(MeCp) (MeCp is methylcyclopentadienyl, C6H7) (Ir(MeCp) as a triplet)", "note": "Its own record has doubts.", "ωB97M-V": -358.2, "PW6B95-D3(BJ)": -357.6, "PBE0-D3(BJ)": -362.9, "r²SCAN-D4": -360.1}, {"member": "Ir(MeCp) + SiH4 → IrH(MeCp)(SiH3) (MeCp is methylcyclopentadienyl, C6H7) (Ir(MeCp) as a triplet)", "note": "Its own record has doubts.", "ωB97M-V": -301.4, "PW6B95-D3(BJ)": -299.9, "PBE0-D3(BJ)": -308.2, "r²SCAN-D4": -307.7}, {"member": "Ir(MeCp) + SiHCl3 → IrH(SiCl3)(MeCp) (MeCp is methylcyclopentadienyl, C6H7) (Ir(MeCp) as a triplet)", "note": "Its own record has doubts.", "ωB97M-V": -360.6, "PW6B95-D3(BJ)": -360.7, "PBE0-D3(BJ)": -366.2, "r²SCAN-D4": -363.5}], "agreement": {"margin": 4.0, "all methods": {"on_each_member's_sign": {"agree": 18, "disagree": 0}, "on_each_pair's_order": {"agree": 140, "disagree": 0, "too_close_to_tell": 13}}, "PW6B95-D3(BJ) against ωB97M-V": {"on_each_member's_sign": {"agree": 18, "disagree": 0}, "on_each_pair's_order": {"agree": 144, "disagree": 0, "too_close_to_tell": 9}, "mean_difference": -1.68, "mean_absolute_difference_as_percent_of_the_mean_size": 1.0, "mean_absolute_difference_in_changes_between_members_as_percent_of_their_mean_size": 5.7}, "PBE0-D3(BJ) against ωB97M-V": {"on_each_member's_sign": {"agree": 18, "disagree": 0}, "on_each_pair's_order": {"agree": 144, "disagree": 0, "too_close_to_tell": 9}, "mean_difference": -5.71, "mean_absolute_difference_as_percent_of_the_mean_size": 1.7, "mean_absolute_difference_in_changes_between_members_as_percent_of_their_mean_size": 5.2}, "r²SCAN-D4 against ωB97M-V": {"on_each_member's_sign": {"agree": 18, "disagree": 0}, "on_each_pair's_order": {"agree": 140, "disagree": 0, "too_close_to_tell": 13}, "mean_difference": -9.99, "mean_absolute_difference_as_percent_of_the_mean_size": 3.1, "mean_absolute_difference_in_changes_between_members_as_percent_of_their_mean_size": 11.9}}}, {"quantity": "the enthalpy of the fastest path's highest saddle over the free reactants at 298 K, in kJ/mol", "methods_and_checks": ["Single points in def2-TZVPD in PySCF, on ωB97X-D3(BJ) structures (or in a few cases ωB97X-V's) that the learned potential OrbMol-v2 proposed, with harmonic thermal terms. Each is one reaction of free molecules in the gas, which was listed by rule, and the pair may react faster in another way. Against measurements on small molecules, ωB97M-V missed three of our five marks. Its reaction enthalpies are off by 7 kJ/mol on average (8%) in 27 cases with no transition metal, which passed, and by 20 (24%) in 14 with one, which missed. Its 16 rates of abstraction are off threefold on average, which passed. Its 12 other rates are off twentyfold, and their changes between like cases by 106%, which missed. The worst are its only two of transition metals: Ti(NMe2)4 with NH3 is ten million times too slow, for no known reason, and Fe(CO)4 with H2, which changes spin, 20,000 times too fast. Its 20 activation energies are off by 7 kJ/mol (42%), which missed. In that order CCSD(T), which lacks that Ti case, is off by 6%, 16%, elevenfold, eightfold and 21%. Four more cases have no calculated rate. Nearly all the rates are of silanes and germanes, and none is of Mo, W, Ru, Rh or Ir, nor of an exchange between centres, a silylation, an addition to an oxo or a transfer of O."], "members": [{"member": "Ir(MeCp) + CH3OH → IrH(CH3O)(MeCp) (MeCp is methylcyclopentadienyl, C6H7) (Ir(MeCp) as a triplet)", "note": "Its own record has doubts.", "ωB97M-V": -61.3, "PW6B95-D3(BJ)": -67.7, "PBE0-D3(BJ)": -70.5, "r²SCAN-D4": -85.1}, {"member": "Ir(MeCp) + CH4 → IrH(MeCp)(CH3) (MeCp is methylcyclopentadienyl, C6H7) (Ir(MeCp) as a triplet)", "note": "Its own record has doubts.", "ωB97M-V": -47.6, "PW6B95-D3(BJ)": -44.4, "PBE0-D3(BJ)": -45.7, "r²SCAN-D4": -38.1}, {"member": "Ir(MeCp) + H2O → IrH(MeCp)(OH) (MeCp is methylcyclopentadienyl, C6H7) (Ir(MeCp) as a triplet)", "note": "Its own record has doubts.", "ωB97M-V": -52.3, "PW6B95-D3(BJ)": -59.7, "PBE0-D3(BJ)": -62.0, "r²SCAN-D4": -74.7}, {"member": "Ir(MeCp) + H2S → IrH(MeCp)(SH) (MeCp is methylcyclopentadienyl, C6H7) (Ir(MeCp) as a triplet)", "note": "Its own record has doubts.", "ωB97M-V": -138.1, "PW6B95-D3(BJ)": -141.2, "PBE0-D3(BJ)": -150.9, "r²SCAN-D4": -152.8}, {"member": "Ir(MeCp) + NH3 → IrH(MeCp)(NH2) (MeCp is methylcyclopentadienyl, C6H7) (Ir(MeCp) as a triplet)", "note": "Its own record has doubts.", "ωB97M-V": -67.1, "PW6B95-D3(BJ)": -68.8, "PBE0-D3(BJ)": -78.6, "r²SCAN-D4": -88.8}], "agreement": {"margin": 4.0, "all methods": {"on_each_member's_sign": {"agree": 5, "disagree": 0}, "on_each_pair's_order": {"agree": 9, "disagree": 0, "too_close_to_tell": 1}}, "PW6B95-D3(BJ) against ωB97M-V": {"on_each_member's_sign": {"agree": 5, "disagree": 0}, "on_each_pair's_order": {"agree": 9, "disagree": 0, "too_close_to_tell": 1}, "mean_difference": -3.08, "mean_absolute_difference_as_percent_of_the_mean_size": 5.9, "mean_absolute_difference_in_changes_between_members_as_percent_of_their_mean_size": 13.2}, "PBE0-D3(BJ) against ωB97M-V": {"on_each_member's_sign": {"agree": 5, "disagree": 0}, "on_each_pair's_order": {"agree": 10, "disagree": 0}, "mean_difference": -8.26, "mean_absolute_difference_as_percent_of_the_mean_size": 12.3, "mean_absolute_difference_in_changes_between_members_as_percent_of_their_mean_size": 16.2}, "r²SCAN-D4 against ωB97M-V": {"on_each_member's_sign": {"agree": 5, "disagree": 0}, "on_each_pair's_order": {"agree": 9, "disagree": 0, "too_close_to_tell": 1}, "mean_difference": -14.6, "mean_absolute_difference_as_percent_of_the_mean_size": 25.1, "mean_absolute_difference_in_changes_between_members_as_percent_of_their_mean_size": 37.9}}}]}